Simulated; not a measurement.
{"material": "I4/mmm Ba₂HfS₄(101) on R3c LiTaO₃(11-20)", "family": "junctions of semiconductors and insulators", "design": {"substrate": "LiTaO3", "film": "Ba2HfS4", "fit": 1}, "method": "One abrupt interface between two stoichiometric slabs in vacuum, at 0 K, with the film strained to the substrate. Indices are on the axes of each space group's standard setting. Each crystal was relaxed beforehand in r²SCAN+rVV10 in VASP. The learned potential PET-MAD ranked its faces and endings, and with D3 chose the arrangement, and but for magnetic metals and some other magnets set the film's thinning and inner displacements and each slab's far face, which DFT holds as they are. r²SCAN+rVV10 in our DFT code (PAW, 480 eV, dipole correction) relaxed up to 6 Å on each side of the interface, and the same atoms of each slab alone, for up to three pairs of endings. The values are those of the pair with the highest work of separation less the cost of its two cuts, which is the potential's less what the bare slabs gain in DFT. Band edges are those of the unstrained bulk crystals in HSE06, plus any spin–orbit shift from r²SCAN in VASP, lined up by the atoms' potentials in each slab's middle, and followed to the interface along any field there.", "check_against_measurements": {"summary": "The valence offsets were compared with published measurements on 103 pairs, whatever face was measured, and the conduction offsets on 40, many of them derived from measured gaps. They were 0.91 and 0.93 eV off (root mean square). Half of the valence offsets were within 0.38 eV, but 19 missed by over 1 eV, and the worst by 3.9 eV. Sorted afterwards, those with a face that is said to be made neutral by a partly filled plane, or with a warning of a field, did no better than predicting no change, and those with a gap of over 6 eV were about 1.2 eV off. The work and the dipole are unchecked. About a fifth of the library was added after this comparison: most of its magnets, ordered alloys and semimetals, every crystal of over 24 atoms, and those with Pr, Nd or a noble gas.", "properties": {"valence offset": {"bar": "missed, with a mean error in a change of 0.92 eV, against a bar of 0.35 and 1.76 for predicting no change", "least_change_taken_as_resolved": "0.95 eV"}, "conduction offset": {"bar": "missed, with a mean error in a change of 0.70 eV, against a bar of 0.35 and 1.42 for predicting no change", "least_change_taken_as_resolved": "0.95 eV"}}}, "known_limit": "Our DFT code often warns that a k-mesh, which is shifted off Γ, lacks the crystal's symmetry. For 107 bulk crystals with that warning, the HSE06 gaps were within 0.1 eV of VASP's. Its effect on the slabs is untested.", "warnings": ["Nothing tests how far the two crystals would react in time, or whether this interface could be grown. Other faces, endings or oxygen contents can give very different values."], "caution": "Some of these results are doubtful; see the notes after them.", "substrate": {"formula": "LiTaO3", "space_group": "R3c", "lattice_lengths_A": [5.113, 5.113, 13.757], "face": "(11-20)", "cells_in_the_ending": 1, "outer_planes_before_relaxing": "O, O at 0.7 Å, O at 1.0 Å, Li₂Ta₂ at 1.6 Å (the cut goes through a plane of O₃, and leaves it partly filled, with O)", "on_the_relaxed_bare_face": "each element's outermost atom lies at a depth of 0.0 Å for Li, 0.0 Å for O and 1.4 Å for Ta", "hse06_gap_eV": 5.24, "r2scan_rvv10_gap_without_spin_orbit_coupling_eV": 4.32, "spin_orbit_coupling_included": true, "bare_ionisation_energy_eV": 8.74, "bare_electron_affinity_eV": 3.5}, "film": {"formula": "Ba2HfS4", "space_group": "I4/mmm", "lattice_lengths_A": [4.922, 4.922, 15.737], "face": "(101)", "cells_in_the_ending": 2, "outer_planes_before_relaxing": "Ba, S₂ at 0.9 Å, Hf₂S₂ at 1.7 Å, S₂ at 2.4 Å", "on_the_relaxed_bare_face": "each element's outermost atom lies at a depth of 0.0 Å for Ba, 0.2 Å for S and 1.1 Å for Hf", "note": "The lattice lengths are the unstrained crystal's, and the bare levels the strained film's.", "hse06_gap_eV": 1.62, "r2scan_rvv10_gap_without_spin_orbit_coupling_eV": 1.15, "spin_orbit_coupling_included": true, "bare_ionisation_energy_eV": 5.35, "bare_electron_affinity_eV": 3.73}, "fit": "2 cells of Ba₂HfS₄(101) on 2 of LiTaO₃(11-20), with [11-1] along [1-100], in 81.2 Å² and 230 atoms; the film is strained by +2.9% and −2.8% in the plane and +0.0% along its normal", "values": {"valence_offset_eV": 2.59, "conduction_offset_eV": -1.03, "work_of_separation_J_per_m2": 1.25, "shortest_distance_across_A": 2.04, "interface_dipole_eV": -0.8, "alignment": "straddling (type I), with the lower conduction edge in Ba₂HfS₄ and the higher valence edge in Ba₂HfS₄"}, "standard_errors": {"valence_offset_eV": 0.13, "conduction_offset_eV": 0.13, "interface_dipole_eV": 0.06, "shortest_distance_across_A": 0.02}, "definitions": {"valence_offset_eV": "The film's valence edge less the substrate's.", "conduction_offset_eV": "The film's conduction edge less the substrate's.", "work_of_separation_J_per_m2": "The energy to part the interface into two relaxed slabs, with the film still strained.", "shortest_distance_across_A": "The shortest distance between an atom of the substrate and one of the film.", "interface_dipole_eV": "How far joining raises the film's levels against the substrate's, from where a common vacuum level puts them.", "standard_errors": "Rough allowances for tied endings, a field in a slab, charge in r²SCAN's bands or a semimetal's gap on the k-mesh. They aren't statistical, and leave out the method's own error."}, "search": ["the learned potential PET-MAD, with D3's dispersion, relaxed 96 placings of 6 pairs of endings, and has a work of separation of 1.33 J/m² for this one", "LiTaO₃ ends, before relaxing and in one cell of its face, in O, O at 0.7 Å, O at 1.0 Å, Li₂Ta₂ at 1.6 Å (the cut goes through a plane of O₃, and leaves it partly filled, with O)", "Ba₂HfS₄(101) is made neutral by a partly filled outer plane, and ends, before relaxing and in 2 cells of its face, in Ba, S₂ at 0.9 Å, Hf₂S₂ at 1.7 Å, S₂ at 2.4 Å"], "other_endings": ["in the same DFT with LiTaO₃ ending in O₂, O at 0.3 Å, Li₂Ta₂ at 1.0 Å, O₂ at 1.8 Å, which ranks 0.03 J/m² behind: valence offset +2.34 eV, conduction offset −1.28 eV, dipole −0.67 eV and work of separation 1.24 J/m², with a bare ionisation energy of 8.36 eV for LiTaO₃ and Hf–O nearest across (its joined cell's furthest atom, of S, moved 1.17 Å)", "in the same DFT with Ba₂HfS₄ ending in S, Ba₂ at 0.7 Å, S₂ at 1.6 Å, Hf₂S₂ at 2.3 Å, which ranks 0.38 J/m² behind: valence offset +3.19 eV, conduction offset −0.43 eV, dipole −0.16 eV and work of separation 0.89 J/m², with a bare ionisation energy of 5.39 eV for Ba₂HfS₄ and Hf–O nearest across (its joined cell's furthest atom, of Li, moved 2.29 Å; less sure, for a rearranged joined cell, a rearranged bare slab and the start of a reaction or of mixing)", "another pair of endings ties with the first, in this ranking or in the potential's alone, so its values could have come first"], "bonding": "shortest distance across 2.04 Å (Hf–O, the film's atom first); contacts within 1.17 times their covalent radii and 0.7 Å of both atoms' shortest: Hf–O 3.7 per nm² at 2.04–2.11 Å, S–Ta 3.7 per nm² at 2.40–2.67 Å, Ba–O 3.7 per nm² at 2.46–3.01 Å, S–Li 1.2 per nm² at 2.65 Å", "structure": {"cell_A": [[-4.793, 7.446, 0.0], [-6.114, -7.446, 0.0], [0.0, 0.0, 57.6]], "symbols": "O O O Li Li Ta Ta O O O O O O Li Li Ta Ta O O O O O O Li Li Ta Ta O O O O O O Li Li Ta Ta O O O O O O Li Li Ta Ta O O O O O O Li Li Ta Ta O O O O O O Li Li Ta Ta O O O O O O Li Li Ta Ta O O O O O O Li Li Ta Ta O O O O O O Li Li Ta Ta O O O O O O Li Li Ta Ta O O O O O O Li Li Ta Ta O O O O O O Li Li Ta Ta O O O O O O Li Li Ta Ta O O O O O O Li Li Ta Ta O O O O O O Li Li Ta Ta O O O Ba S S Ba Ba S S Hf S Hf S S S Ba Ba S S Ba Ba S S Hf S Hf S S S Ba Ba S S Ba Ba S S Hf S Hf S S S Ba Ba S S Ba Ba S S Hf S Hf S S S Ba Ba S S Ba Ba S S Hf S Hf S S S Ba", "substrate_atoms": 160, "positions_from_the_learned_potential_A": [[-3.73, 5.27, 6.91], [-4.06, 1.2, 7.4], [-6.53, -3.99, 7.62], [-8.45, -3.74, 8.36], [-2.75, 0.15, 8.32], [-5.69, -2.24, 8.08], [-6.19, -5.82, 8.28], [-6.24, -0.31, 8.21], [-2.05, 1.91, 9.21], [-3.89, 4.67, 9.45], [-7.27, -2.59, 9.76], [-4.8, 1.93, 9.97], [-8.82, -0.29, 10.21], [-5.3, 0.05, 11.05], [-5.15, 3.82, 10.83], [-2.89, 1.63, 10.87], [-8.67, -2.09, 10.87], [-2.91, 3.41, 11.52], [-4.42, 5.7, 11.81], [-1.4, 1.0, 11.87], [-4.14, 1.03, 12.44], [-7.8, -1.74, 12.53], [-6.33, -4.02, 12.79], [-8.48, -3.7, 13.44], [-2.69, 0.02, 13.44], [-5.98, -2.09, 13.44], [-6.31, -5.82, 13.44], [-6.0, -0.29, 14.1], [-2.01, 1.98, 14.35], [-3.79, 4.75, 14.44], [-7.18, -2.69, 15.01], [-4.74, 1.98, 15.09], [-8.73, -0.29, 15.35], [-5.42, 0.02, 16.0], [-5.09, 3.74, 16.0], [-2.92, 1.63, 16.0], [-8.71, -2.09, 16.0], [-2.94, 3.43, 16.65], [-4.41, 5.71, 16.91], [-1.4, 1.03, 17.0], [-4.12, 1.03, 17.56], [-7.79, -1.74, 17.65], [-6.33, -4.02, 17.9], [-8.48, -3.7, 18.56], [-2.69, 0.02, 18.56], [-5.98, -2.09, 18.56], [-6.31, -5.82, 18.56], [-6.0, -0.29, 19.21], [-2.01, 1.98, 19.47], [-3.79, 4.75, 19.55], [-7.18, -2.69, 20.12], [-4.74, 1.98, 20.21], [-8.73, -0.29, 20.46], [-5.42, 0.02, 21.11], [-5.09, 3.74, 21.11], [-2.92, 1.63, 21.11], [-8.71, -2.09, 21.11], [-2.94, 3.43, 21.77], [-4.43, 5.68, 22.01], [-1.4, 1.03, 22.11], [-4.15, 1.02, 22.72], [-7.76, -1.75, 22.74], [-6.23, -4.01, 23.05], [-8.41, -3.67, 23.55], [-2.66, 0.03, 23.74], [-5.92, -2.07, 23.66], [-6.31, -5.83, 23.64], [-6.13, -0.31, 24.37], [-2.06, 2.04, 24.51], [-3.66, 4.91, 24.51], [-7.12, -2.76, 25.17], [-4.79, 1.74, 25.42], [-8.95, -0.5, 26.3], [-5.63, 0.16, 26.31], [-5.54, 3.36, 26.46], [-2.88, 1.79, 26.23], [-8.65, -2.36, 26.16], [-3.66, 3.59, 26.68], [-7.37, -5.04, 26.97], [-7.68, -2.7, 27.78], [-4.39, -2.17, 6.91], [-9.51, 1.2, 7.4], [-5.87, 3.45, 7.62], [-7.78, 3.71, 8.36], [-8.21, 0.15, 8.32], [-5.03, 5.21, 8.08], [-5.53, 1.62, 8.28], [-0.79, -0.31, 8.21], [-7.51, 1.91, 9.21], [-4.55, -2.78, 9.45], [-6.61, 4.86, 9.76], [-5.46, -5.52, 9.97], [-3.37, -0.29, 10.21], [-10.76, 0.05, 11.05], [-5.81, -3.63, 10.83], [-8.34, 1.63, 10.87], [-3.22, -2.09, 10.87], [-3.57, -4.04, 11.52], [-5.08, -1.74, 11.81], [-6.85, 1.0, 11.87], [-9.6, 1.03, 12.44], [-2.34, -1.74, 12.53], [-5.67, 3.43, 12.79], [-7.82, 3.74, 13.44], [-8.15, 0.02, 13.44], [-5.32, 5.35, 13.44], [-5.65, 1.63, 13.44], [-0.55, -0.29, 14.1], [-7.46, 1.98, 14.35], [-4.45, -2.69, 14.44], [-6.52, 4.75, 15.01], [-5.4, -5.46, 15.09], [-3.27, -0.29, 15.35], [-10.87, 0.02, 16.0], [-5.75, -3.7, 16.0], [-8.38, 1.63, 16.0], [-3.25, -2.09, 16.0], [-3.6, -4.02, 16.65], [-5.07, -1.74, 16.91], [-6.85, 1.03, 17.0], [-9.58, 1.03, 17.56], [-2.34, -1.74, 17.65], [-5.67, 3.43, 17.9], [-7.82, 3.74, 18.56], [-8.15, 0.02, 18.56], [-5.32, 5.35, 18.56], [-5.65, 1.63, 18.56], [-0.55, -0.29, 19.21], [-7.46, 1.98, 19.47], [-4.45, -2.69, 19.55], [-6.52, 4.75, 20.12], [-5.4, -5.46, 20.21], [-3.27, -0.29, 20.46], [-10.87, 0.02, 21.11], [-5.75, -3.7, 21.11], [-8.38, 1.63, 21.11], [-3.25, -2.09, 21.11], [-3.6, -4.02, 21.77], [-5.06, -1.71, 22.02], [-6.87, 1.03, 22.15], [-9.58, 1.01, 22.67], [-2.34, -1.75, 22.77], [-5.69, 3.4, 23.14], [-7.82, 3.75, 23.74], [-8.08, 0.05, 23.57], [-5.31, 5.36, 23.69], [-5.67, 1.59, 23.71], [-0.56, -0.29, 24.32], [-7.52, 1.91, 24.68], [-4.37, -2.42, 24.72], [-6.44, 4.8, 25.33], [-5.41, -5.63, 25.3], [-2.8, -0.15, 25.88], [-6.17, -7.23, 26.29], [-5.91, -3.92, 26.25], [-8.43, 1.7, 26.38], [-3.2, -2.02, 26.37], [-3.8, -3.91, 26.75], [-6.93, 1.17, 27.29], [-4.7, -1.19, 27.36], [-3.63, 5.07, 50.69], [-3.34, 1.98, 50.44], [-6.65, -2.08, 50.43], [-3.67, -1.17, 49.33], [-6.61, -4.99, 49.13], [-6.01, 4.26, 48.84], [-9.36, 0.11, 48.85], [-4.28, 2.47, 48.2], [-5.89, 0.69, 48.12], [-7.31, -1.25, 48.19], [-8.78, -3.17, 47.81], [-2.43, 0.8, 47.19], [-5.34, -2.8, 47.18], [-4.92, 6.19, 46.3], [-7.95, 2.53, 46.28], [-4.84, 2.93, 45.72], [-7.84, -0.71, 45.73], [-4.68, -0.33, 45.02], [-7.74, -4.05, 45.02], [-2.48, -2.38, 44.12], [-5.53, -6.1, 44.12], [-5.38, 3.47, 43.35], [-6.91, 1.61, 43.35], [-8.44, -0.26, 43.35], [-3.85, 5.33, 43.35], [-3.48, 1.88, 42.58], [-6.54, -1.84, 42.58], [-1.28, -0.18, 41.68], [-4.34, -3.9, 41.68], [-5.94, 3.97, 41.0], [-9.0, 0.24, 41.0], [-5.81, 0.67, 40.32], [-8.87, -3.06, 40.32], [-3.6, -1.39, 39.43], [-6.66, -5.11, 39.43], [-6.51, 4.46, 38.65], [-8.04, 2.61, 38.65], [-9.56, 0.74, 38.65], [-4.98, 6.33, 38.65], [-4.61, 2.87, 37.88], [-7.67, -0.85, 37.88], [-2.41, 0.82, 36.98], [-5.47, -2.9, 36.98], [-2.28, -2.48, 36.31], [-5.33, -6.21, 36.31], [-6.94, 1.66, 35.62], [-3.88, 5.38, 35.62], [-4.73, -0.39, 34.73], [-7.79, -4.11, 34.73], [-2.84, -1.99, 33.96], [-4.37, -3.85, 33.95], [-5.9, -5.71, 33.96], [-1.31, -0.12, 33.95], [-5.74, 3.84, 33.32], [-8.77, 0.14, 33.26], [-3.47, 1.83, 32.39], [-6.56, -2.0, 32.55], [-3.15, -1.45, 31.56], [-6.53, -5.44, 31.53], [-8.04, 2.76, 31.06], [-4.96, 6.35, 31.13], [-5.73, 0.57, 30.68], [-2.78, 4.3, 30.56], [-4.15, -0.9, 29.29], [-5.46, -2.92, 29.77], [-7.31, -4.4, 28.97], [-3.11, 1.31, 28.74], [-1.97, -2.09, 28.43], [-5.22, -6.09, 28.53], [-7.83, -0.6, 29.07]], "relaxed_positions_A": [[-3.73, 5.27, 6.91], [-4.06, 1.2, 7.4], [-6.53, -3.99, 7.62], [-8.45, -3.74, 8.36], [-2.75, 0.15, 8.32], [-5.69, -2.24, 8.08], [-6.19, -5.82, 8.28], [-6.24, -0.31, 8.21], [-2.05, 1.91, 9.21], [-3.89, 4.67, 9.45], [-7.27, -2.59, 9.76], [-4.8, 1.93, 9.97], [-8.82, -0.29, 10.21], [-5.3, 0.05, 11.05], [-5.15, 3.82, 10.83], [-2.89, 1.63, 10.87], [-8.67, -2.09, 10.87], [-2.91, 3.41, 11.52], [-4.42, 5.7, 11.81], [-1.4, 1.0, 11.87], [-4.14, 1.03, 12.44], [-7.8, -1.74, 12.53], [-6.33, -4.02, 12.79], [-8.48, -3.7, 13.44], [-2.69, 0.02, 13.44], [-5.98, -2.09, 13.44], [-6.31, -5.82, 13.44], [-6.0, -0.29, 14.1], [-2.01, 1.98, 14.35], [-3.79, 4.75, 14.44], [-7.18, -2.69, 15.01], [-4.74, 1.98, 15.09], [-8.73, -0.29, 15.35], [-5.42, 0.02, 16.0], [-5.09, 3.74, 16.0], [-2.92, 1.63, 16.0], [-8.71, -2.09, 16.0], [-2.94, 3.43, 16.65], [-4.41, 5.71, 16.91], [-1.4, 1.03, 17.0], [-4.12, 1.03, 17.56], [-7.79, -1.74, 17.65], [-6.33, -4.02, 17.9], [-8.48, -3.7, 18.56], [-2.69, 0.02, 18.56], [-5.98, -2.09, 18.56], [-6.31, -5.82, 18.56], [-6.0, -0.29, 19.21], [-2.01, 1.98, 19.47], [-3.79, 4.75, 19.55], [-7.18, -2.69, 20.12], [-4.74, 1.98, 20.21], [-8.73, -0.29, 20.46], [-5.42, 0.02, 21.11], [-5.09, 3.74, 21.11], [-2.92, 1.63, 21.11], [-8.71, -2.09, 21.11], [-2.94, 3.43, 21.77], [-4.43, 5.68, 22.01], [-1.4, 1.03, 22.09], [-4.15, 1.03, 22.71], [-7.76, -1.75, 22.73], [-6.23, -4.01, 23.04], [-8.41, -3.67, 23.56], [-2.66, 0.04, 23.75], [-5.91, -2.07, 23.66], [-6.31, -5.83, 23.66], [-6.13, -0.31, 24.35], [-2.05, 2.04, 24.51], [-3.65, 4.92, 24.51], [-7.11, -2.75, 25.17], [-4.79, 1.74, 25.42], [-8.93, -0.5, 26.3], [-5.63, 0.16, 26.32], [-5.55, 3.37, 26.49], [-2.88, 1.8, 26.24], [-8.64, -2.36, 26.17], [-3.66, 3.6, 26.67], [-7.37, -5.01, 26.96], [-7.7, -2.69, 27.8], [-4.39, -2.17, 6.91], [-9.51, 1.2, 7.4], [-5.87, 3.45, 7.62], [-7.78, 3.71, 8.36], [-8.21, 0.15, 8.32], [-5.03, 5.21, 8.08], [-5.53, 1.62, 8.28], [-0.79, -0.31, 8.21], [-7.51, 1.91, 9.21], [-4.55, -2.78, 9.45], [-6.61, 4.86, 9.76], [-5.46, -5.52, 9.97], [-3.37, -0.29, 10.21], [-10.76, 0.05, 11.05], [-5.81, -3.63, 10.83], [-8.34, 1.63, 10.87], [-3.22, -2.09, 10.87], [-3.57, -4.04, 11.52], [-5.08, -1.74, 11.81], [-6.85, 1.0, 11.87], [-9.6, 1.03, 12.44], [-2.34, -1.74, 12.53], [-5.67, 3.43, 12.79], [-7.82, 3.74, 13.44], [-8.15, 0.02, 13.44], [-5.32, 5.35, 13.44], [-5.65, 1.63, 13.44], [-0.55, -0.29, 14.1], [-7.46, 1.98, 14.35], [-4.45, -2.69, 14.44], [-6.52, 4.75, 15.01], [-5.4, -5.46, 15.09], [-3.27, -0.29, 15.35], [-10.87, 0.02, 16.0], [-5.75, -3.7, 16.0], [-8.38, 1.63, 16.0], [-3.25, -2.09, 16.0], [-3.6, -4.02, 16.65], [-5.07, -1.74, 16.91], [-6.85, 1.03, 17.0], [-9.58, 1.03, 17.56], [-2.34, -1.74, 17.65], [-5.67, 3.43, 17.9], [-7.82, 3.74, 18.56], [-8.15, 0.02, 18.56], [-5.32, 5.35, 18.56], [-5.65, 1.63, 18.56], [-0.55, -0.29, 19.21], [-7.46, 1.98, 19.47], [-4.45, -2.69, 19.55], [-6.52, 4.75, 20.12], [-5.4, -5.46, 20.21], [-3.27, -0.29, 20.46], [-10.87, 0.02, 21.11], [-5.75, -3.7, 21.11], [-8.38, 1.63, 21.11], [-3.25, -2.09, 21.11], [-3.6, -4.02, 21.77], [-5.06, -1.71, 22.0], [-6.87, 1.03, 22.14], [-9.58, 1.01, 22.66], [-2.33, -1.75, 22.76], [-5.68, 3.41, 23.13], [-7.81, 3.75, 23.76], [-8.09, 0.05, 23.58], [-5.31, 5.36, 23.7], [-5.67, 1.6, 23.72], [-0.57, -0.28, 24.31], [-7.52, 1.91, 24.68], [-4.36, -2.42, 24.71], [-6.44, 4.8, 25.31], [-5.4, -5.63, 25.3], [-2.81, -0.14, 25.86], [-6.17, -7.22, 26.32], [-5.9, -3.91, 26.26], [-8.42, 1.71, 26.4], [-3.19, -2.0, 26.37], [-3.8, -3.9, 26.75], [-6.93, 1.19, 27.3], [-4.68, -1.18, 27.37], [-3.62, 5.07, 50.71], [-3.33, 1.98, 50.46], [-6.64, -2.08, 50.45], [-3.66, -1.18, 49.34], [-6.6, -4.99, 49.15], [-6.0, 4.25, 48.85], [-9.36, 0.11, 48.87], [-4.27, 2.46, 48.22], [-5.88, 0.69, 48.13], [-7.3, -1.25, 48.21], [-8.77, -3.17, 47.83], [-2.42, 0.79, 47.2], [-5.33, -2.8, 47.19], [-4.91, 6.19, 46.32], [-7.94, 2.53, 46.29], [-4.83, 2.92, 45.74], [-7.83, -0.72, 45.74], [-4.67, -0.33, 45.03], [-7.73, -4.06, 45.03], [-2.47, -2.39, 44.14], [-5.53, -6.11, 44.14], [-5.37, 3.46, 43.37], [-6.9, 1.61, 43.36], [-8.43, -0.26, 43.37], [-3.85, 5.33, 43.36], [-3.48, 1.88, 42.6], [-6.53, -1.85, 42.6], [-1.28, -0.18, 41.7], [-4.33, -3.9, 41.7], [-5.94, 3.96, 41.02], [-8.99, 0.24, 41.02], [-5.8, 0.66, 40.34], [-8.86, -3.06, 40.34], [-3.59, -1.39, 39.44], [-6.65, -5.11, 39.44], [-6.5, 4.46, 38.67], [-8.03, 2.6, 38.67], [-9.56, 0.74, 38.67], [-4.97, 6.33, 38.67], [-4.6, 2.87, 37.9], [-7.66, -0.85, 37.9], [-2.4, 0.82, 37.0], [-5.46, -2.91, 37.0], [-2.27, -2.49, 36.32], [-5.33, -6.21, 36.32], [-6.93, 1.66, 35.64], [-3.87, 5.38, 35.64], [-4.72, -0.39, 34.75], [-7.78, -4.12, 34.75], [-2.83, -1.99, 33.97], [-4.36, -3.85, 33.97], [-5.89, -5.71, 33.97], [-1.31, -0.13, 33.97], [-5.74, 3.84, 33.31], [-8.77, 0.15, 33.22], [-3.47, 1.83, 32.43], [-6.56, -2.01, 32.56], [-3.17, -1.45, 31.57], [-6.54, -5.43, 31.53], [-8.05, 2.76, 31.08], [-4.97, 6.35, 31.17], [-5.71, 0.57, 30.67], [-2.78, 4.3, 30.57], [-4.15, -0.9, 29.32], [-5.46, -2.91, 29.75], [-7.32, -4.39, 28.99], [-3.11, 1.31, 28.71], [-1.94, -2.08, 28.42], [-5.22, -6.09, 28.52], [-7.84, -0.61, 29.1]], "largest_force_eV_per_A": 0.05}, "notes_on_the_results": {"warnings": ["LiTaO₃'s bare levels, and so the dipole, are those of its partly filled plane, and may be far from a real surface's. So may the line-up, where the crystals hardly bond.", "Ba₂HfS₄'s bare levels, and so the dipole, are those of its partly filled plane, and may be far from a real surface's. So may the line-up, where the crystals hardly bond.", "The joined cell has rearranged, moving an atom of O in LiTaO₃ by 2.5 Å and an atom of Ba in Ba₂HfS₄ by 1.5 Å, and another search could end elsewhere.", "Alone, the slab of LiTaO₃ has rearranged, moving an atom of O by 2.0 Å, much as in the joined cell. Its bare levels are that slab's, and the work is measured against it."]}, "run_times": ["structure search with the learned potential PET-MAD and D3 (230 atoms): 955 s on 16 vCPUs (Intel Xeon).", "r²SCAN+rVV10 potentials and edges of a bulk crystal in our DFT code, 2 runs (7 to 10 atoms): 10 to 17 s each on 16 vCPUs (AMD EPYC, Intel Xeon).", "HSE06 band edges of a bulk crystal in our DFT code, 2 runs (7 to 10 atoms): 9 to 10 s each on 16 vCPUs (AMD EPYC).", "r²SCAN+rVV10 relaxation of a slab in our DFT code, 7 runs (70 to 230 atoms): 77 to 1,305 s each on 16 vCPUs (AMD EPYC, Intel Xeon).", "r²SCAN+rVV10 single point of a slab in our DFT code, 7 runs (70 to 230 atoms): 96 to 497 s each on 16 vCPUs (AMD EPYC, Intel Xeon)."]}